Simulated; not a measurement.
{"property": "nucleation of a metal on a surface: a small cluster, flat against heaped", "metal": "Zn", "atoms": 2, "substrate": "bare MgO(100)", "series": ["Zn clusters on bare MgO(100), by the number of atoms", "Clusters of 2 atoms on bare MgO(100), by the metal", "Clusters of 2 Zn atoms, by the substrate"], "slab": "The slab was cut from the bulk crystal, with 3 planes, of which the lowest is held. Its back is bare and relaxed. Its cell has 96 atoms.", "method": "Plane-wave PAW DFT, with a dipole correction, a 2×2 k-mesh shifted off Γ and 0.03 eV of Gaussian smearing, from which the energies are extrapolated to none. r²SCAN+rVV10 (cutoff 570 eV) chose the structures. PBEsol (510 eV) and rev-vdW-DF2 (510 eV) relaxed those again wherever they give a value, with no wider search. All are on r²SCAN+rVV10's lattice. HSE06+D3(BJ) (510 eV) gives single points on r²SCAN+rVV10's structures. In the DFT code each final energy had a search for lower electronic states with collinear spins, which doesn't try every magnetic order. There is no spin–orbit, zero-point or thermal term, and no vibrations were calculated. The free atom is in each method's lowest state, which needn't be the real atom's.", "search": "The learned potentials PET-MAD-S v1.6.0 and PET-OMat-S v1.0.0 (with D3) and a third one relaxed 350 random, grown and altered starts, and any that split or came within 4.3 Å of its periodic image was dropped. r²SCAN+rVV10 at 450 eV on a 1×1 k-mesh shifted off Γ began to relax 7 of their low structures, and went on with 4, of which 2 had the full settings. A potential also chose some of the relaxations' steps, but every structure here ends on DFT's own forces (at most 0.06 eV/Å, or 0.08 in the other relaxed methods).", "definitions": "A cluster is heaped if an atom sits on top of others, or stands over 1.2 Å above one and clearly further from the slab, so an upright one counts. Any other is called flat, and can be tilted, puckered or even three-dimensional. Either may be a saddle. One under which a bond of the slab has parted counts apart, as reacted. Reactions, alloying and defects weren't searched for. But for their difference, the energies are of the lower of flat and heaped, and a positive binding is a gain.", "known_errors": "This method missed our own marks against measurements. In r²SCAN+rVV10, dimers' binding on metals had a median error of 47% (0.09 eV; always guessing the measured median gives 34%), too strong in 6 of 14, with the right sign in 10 of 11 changes over 0.1 eV. Lone atoms' binding, nearly all on metals, had a median error of 26% (0.53 eV; always guessing the measured median gives 15%), too strong in 21 of 26, with the right sign in 48 of 62 changes over 0.1 eV. Whether the flat cluster of six is the lower gave the observed wetting in 50 of 59 pairs, and wrongly said 'wets' in 9 and 'does not wet' in 0, while guessing that metals alone are wetted gets 50. No nitride, silica or passivated face was among these. A search of twice the effort from another seed, on 25 random pairs of this sort, ended over 0.1 eV lower for 8 of 129 structures and as much higher for 1 (by at most 1.2 eV, or 11% of that one's binding against free atoms). It found 6 forms that the first hadn't, and missed 3. With a denser mesh (and a metal one layer thicker) or a wider sheet, the binding per atom of 12 clusters of four against free atoms moved by at most 0.09 eV (2%). Heaped less flat moved by at most 0.11 eV (10% of its mean size), but for one case whose new search missed the lowest heap, by 2.0 eV.", "energies_eV": {"binding per atom, against lone adatoms": {"r²SCAN+rVV10": 0.05, "rev-vdW-DF2": 0.02}, "binding of the last atom, against a lone adatom": {"r²SCAN+rVV10": 0.1, "PBEsol": 0.15, "rev-vdW-DF2": 0.03}, "energy per atom over the bulk metal": {"r²SCAN+rVV10": 1.34, "PBEsol": 1.32, "rev-vdW-DF2": 0.92}, "binding per atom, against free atoms": {"r²SCAN+rVV10": 0.35, "PBEsol": 0.27, "rev-vdW-DF2": 0.18, "HSE06+D3(BJ)": 0.35}}, "agreement_on_the_sign": {"binding per atom, against lone adatoms": "too close to tell, as a value is within 0.04 eV of zero"}, "forms_not_found": {"heaped": "The potentials' search gave no heaped structure, so DFT tried none."}, "structures_in_r²SCAN+rVV10": {"surface_cell_ang": [[11.87, 0.0], [0.0, 11.87]], "flat": {"shape": "a line", "raised_atoms": 0, "distances_between_neighbours_ang": [2.87], "each_atom's_nearest_in_the_slab_ang": ["O 2.49", "O 2.48"], "heights_over_the_clean_slab's_highest_atom_but_H_ang": [2.51, 2.5], "largest_move_of_a_slab_atom_but_H_ang": 0.03, "bader_charge_e": -0.07, "atoms'_Hirshfeld_moments_muB": [0.0, 0.0], "moment_of_the_cell_muB": 0.0, "highest_filled_and_lowest_empty_level_on_the_mesh_from_the_vacuum_eV": [-4.69, -2.29], "binding_within_the_cluster_lifted_off_and_frozen_eV": 0.08, "binding_of_that_frozen_cluster_to_the_slab_eV": 0.62, "distance_to_its_periodic_image_ang": 9.0, "atoms_from_its_middle_ang": ["Zn 1.43 -0.01 0.00", "Zn -1.43 0.01 0.00"], "nearest_slab_atoms_ang": ["O -1.48 0.01 -2.48", "O 1.48 0.01 -2.49", "Mg 0.00 1.52 -2.55", "Mg 0.00 -1.51 -2.55", "Mg -2.99 1.50 -2.53", "Mg 2.98 -1.49 -2.53", "Mg -2.99 -1.49 -2.53", "Mg 2.98 1.50 -2.53"]}}, "states_in_HSE06+D3(BJ)": {"flat": {"moment_of_the_cell_muB": 0.0, "highest_filled_and_lowest_empty_level_on_the_mesh_from_the_vacuum_eV": [-4.72, -1.99]}, "clean slab": {"band_edges_from_the_vacuum_on_a_2x2_mesh_through_Gamma_eV": [-6.11, -1.22]}}, "lone_adatom": {"binding_against_the_free_atom_eV": {"r²SCAN+rVV10": 0.3, "PBEsol": 0.19, "rev-vdW-DF2": 0.16}, "in_r²SCAN+rVV10": {"each_atom's_nearest_in_the_slab_ang": ["O 2.40"], "heights_over_the_clean_slab's_highest_atom_but_H_ang": [2.44], "largest_move_of_a_slab_atom_but_H_ang": 0.04, "bader_charge_e": -0.04, "atoms'_Hirshfeld_moments_muB": [0.0], "moment_of_the_cell_muB": 0.0, "highest_filled_and_lowest_empty_level_on_the_mesh_from_the_vacuum_eV": [-5.13, -1.62]}}, "free_atom's_unpaired_electrons": {"r²SCAN+rVV10": 0.0, "PBEsol": 0.0, "rev-vdW-DF2": 0.0, "HSE06+D3(BJ)": 0.0}, "bulk_metal_cohesive_energy_eV": {"r²SCAN+rVV10": 1.69, "PBEsol": 1.58, "rev-vdW-DF2": 1.1}, "clean_slab_in_r²SCAN+rVV10": {"band_edges_from_the_vacuum_on_a_2x2_mesh_through_Gamma_eV": [-5.46, -1.36]}, "run_times": ["relaxations with a learned potential, and not DFT, 4 runs (97 to 98 atoms): 1 to 12 s each on one shared H100.", "search for a cluster's structures on the learned potential PET-MAD-S v1.6.0, 2 runs (97 to 98 atoms): 120 to 296 s each on 8 vCPUs (AMD EPYC).", "search for a cluster's structures on the learned potential PET-OMat-S v1.0.0, 2 runs (97 to 98 atoms): 81 to 277 s each on 8 vCPUs (AMD EPYC).", "r²SCAN+rVV10 points of a first look at a cluster (first steps chosen on PET-MAD-S v1.6.0, corrected to them), in the DFT code, 5 runs (97 to 98 atoms): 20 to 27 s each on one H100.", "r²SCAN+rVV10 points of a first look at a cluster (first steps chosen on PET-OMat-S v1.0.0, corrected to them), in the DFT code, 7 runs (97 to 98 atoms): 18 to 42 s each on one H100.", "r²SCAN+rVV10 points that relax a cluster (first steps chosen on PET-MAD-S v1.6.0, corrected to them), in the DFT code, 2 runs (98 atoms): 26 to 33 s each on one H100.", "r²SCAN+rVV10 points that relax a cluster (first steps chosen on PET-OMat-S v1.0.0, corrected to them), in the DFT code, 3 runs (97 to 98 atoms): 19 to 43 s each on one H100.", "r²SCAN+rVV10 points that relax a cluster, with the search for lower states (first steps chosen on PET-MAD-S v1.6.0, corrected to them), in the DFT code, 2 runs (98 atoms): 29 to 32 s each on one H100.", "PBEsol points that relax a cluster, with the search for lower states (first steps chosen on PET-MAD-S v1.6.0, corrected to them), in the DFT code (98 atoms): 20 s on one H100.", "rev-vdW-DF2 points that relax a cluster, with the search for lower states (first steps chosen on PET-MAD-S v1.6.0, corrected to them), in the DFT code (98 atoms): 24 s on one H100.", "HSE06+D3(BJ) single point of a cluster on its slab, with the search for lower states, in the DFT code, 2 runs (97 to 98 atoms): 43 to 46 s each on one H100.", "r²SCAN+rVV10 single points of a cluster lifted off its slab, with the search for lower states, in the DFT code (2 atoms): 10 s on one H100.", "r²SCAN+rVV10 relaxation of a clean slab (96 atoms): 110 s on 16 vCPUs (AMD EPYC).", "test of whether clusters break a slab's bonds, on the learned potential PET-MAD-S v1.6.0 (100 atoms): 93 s on 4 vCPUs (AMD EPYC).", "test of whether clusters break a slab's bonds, on the learned potential PET-OMat-S v1.0.0 (100 atoms): 71 s on 4 vCPUs (AMD EPYC).", "drawing of a cluster's random starts, 14 runs (97 to 102 atoms): 3 to 4 s each on 4 vCPUs (AMD EPYC).", "r²SCAN+rVV10 points of a first look at a cluster, in the DFT code, 2 runs (97 atoms): 10 to 12 s each on one H100.", "r²SCAN+rVV10 points that relax a cluster, in the DFT code (97 atoms): 14 s on one H100.", "r²SCAN+rVV10 points that relax a cluster, with the search for lower states (first steps chosen on PET-OMat-S v1.0.0, corrected to them), in the DFT code (97 atoms): 32 s on one H100.", "r²SCAN+rVV10 points that relax a cluster, with the search for lower states, in the DFT code (97 atoms): 24 s on one H100.", "PBEsol relaxation of a clean slab, 2 runs (96 atoms): 14 to 66 s each on 16 vCPUs (AMD EPYC).", "PBEsol points that relax a cluster, with the search for lower states (first steps chosen on PET-OMat-S v1.0.0, corrected to them), in the DFT code (97 atoms): 23 s on one H100.", "rev-vdW-DF2 relaxation of a clean slab, 2 runs (96 atoms): 28 to 109 s each on 16 vCPUs (AMD EPYC).", "rev-vdW-DF2 points that relax a cluster, with the search for lower states (first steps chosen on PET-OMat-S v1.0.0, corrected to them), in the DFT code (97 atoms): 34 s on one H100.", "r²SCAN+rVV10 single point of a clean slab, with the search for lower states, in the DFT code (96 atoms): 92 s on 16 vCPUs (AMD EPYC).", "r²SCAN+rVV10 states of a free atom in the DFT code (1 atoms): 24 s on 8 vCPUs (AMD EPYC).", "r²SCAN+rVV10 relaxation of a bulk metal in the DFT code (2 atoms): 16 s on 8 vCPUs (AMD EPYC).", "r²SCAN+rVV10 single point of a clean slab, for its band edges, in the DFT code (96 atoms): 9 s on one H200.", "PBEsol single point of a clean slab, with the search for lower states, in the DFT code (96 atoms): 52 s on 16 vCPUs (AMD EPYC).", "PBEsol states of a free atom in the DFT code (1 atoms): 13 s on 8 vCPUs (AMD EPYC).", "PBEsol relaxation of a bulk metal in the DFT code (2 atoms): 9 s on 8 vCPUs (AMD EPYC).", "rev-vdW-DF2 single point of a clean slab, with the search for lower states, in the DFT code (96 atoms): 68 s on 16 vCPUs (AMD EPYC).", "rev-vdW-DF2 states of a free atom in the DFT code (1 atoms): 20 s on 8 vCPUs (AMD EPYC).", "rev-vdW-DF2 relaxation of a bulk metal in the DFT code (2 atoms): 12 s on 8 vCPUs (AMD EPYC).", "HSE06+D3(BJ) single point of a clean slab, with the search for lower states, in the DFT code (96 atoms): 44 s on one H200.", "HSE06+D3(BJ) states of a free atom in the DFT code (1 atoms): 50 s on 8 vCPUs (AMD EPYC).", "HSE06+D3(BJ) single point of a clean slab, for its band edges, in the DFT code (96 atoms): 10 s on one H100."]}